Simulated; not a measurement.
{"series": "Wet etching by F⁻ with NH₄⁺, with 3 further water molecules: Ge–H, with H or SiH₃ on the centre", "what_changes": "the number of SiH₃ groups on the centre", "about": "These values are gathered from the members' own records, and the series may have further members that aren't given here. A pair of members is compared in the methods that have both. The methods disagree on it if two put it in opposite orders, each by more than any stated margin, and it's otherwise too close to tell if one is within that margin. Signs are counted likewise. A percentage is null where the mean size is within the margin. Agreement between methods doesn't show that they're right.", "quantities": [{"quantity": "the free-energy barrier at 25 °C, in kJ/mol, as the largest rise from the separate reactants, their complex or an intermediate", "methods_and_checks": ["Each cluster is a free molecule, whose name gives the bond that breaks after a dash, or as atoms 1 and 2 of its SMILES, and one step's rate isn't a film's etch rate. The functionals' values are def2-TZVPD single points by PySCF 2.15.1, in SMD water unless another continuum is named, on B3LYP-D4's structures, which a learned potential proposed, and with B3LYP-D4's vibrations. Any CCSD(T) is Psi4 1.11's DLPNO, with MP2's correction to the basis limit and ωB97M-V's solvation. The separate reactants are the cluster alone, and the etchant with its waters, each at 1 mol/L but for water, which is pure. Every method's barrier is along the path whose top is the lowest found by ωB97M-V, though it may start from a minimum beside that path, and every method's highest free energy is on that same path, which needn't be the lowest by the other methods. These calculations missed their check against measurements. ωB97M-V's barriers are 13 kJ/mol (17%) off on average for molecules in water, and order 49 of 53 clearly different pairs rightly, but its differences are about as far off as the measured ones are large. Against films' etch rates it's 27 kJ/mol (30%) off for Si, Ge and their compounds, and 44 (54%) too low for metals' oxides. It orders only 24 of 35 clear pairs of films rightly, and wrongly makes nitride faster than silica in dilute HF, and Ge slower than Si in H₂O₂.", "The etchant's parts start together, and the cost of bringing them together from a dilute bath is left out."], "members": [{"member": "GeH₃–H", "note": "Direct. Its zero leaves out the coming together of F⁻ and NH₄⁺ from a dilute bath, whose free energy is −6 kJ/mol by ωB97M-V at 1 mol/L, from three waters round each.", "ωB97M-V": 160.6, "PBE0-D3(BJ)": 150.3, "r²SCAN-D4": 144.9, "LC-ωPBE-D3(BJ)": 168.2, "CCSD(T)": 176.3, "ωB97M-V in C-PCM": 154.6}, {"member": "GeH₂(SiH₃)–H", "note": "Direct. Its zero leaves out the coming together of F⁻ and NH₄⁺ from a dilute bath, whose free energy is −6 kJ/mol by ωB97M-V at 1 mol/L, from three waters round each.", "ωB97M-V": 156.2, "PBE0-D3(BJ)": 148.7, "r²SCAN-D4": 139.9, "LC-ωPBE-D3(BJ)": 164.8, "CCSD(T)": 170.0, "ωB97M-V in C-PCM": 152.8}, {"member": "GeH(SiH₃)₂–H", "note": "Direct. Its zero leaves out the coming together of F⁻ and NH₄⁺ from a dilute bath, whose free energy is −6 kJ/mol by ωB97M-V at 1 mol/L, from three waters round each.", "ωB97M-V": 158.9, "PBE0-D3(BJ)": 152.2, "r²SCAN-D4": 142.8, "LC-ωPBE-D3(BJ)": 167.9, "ωB97M-V in C-PCM": 156.1}, {"member": "Ge(SiH₃)₃–H", "note": "Direct. Its zero leaves out the coming together of F⁻ and NH₄⁺ from a dilute bath, whose free energy is −6 kJ/mol by ωB97M-V at 1 mol/L, from three waters round each.", "ωB97M-V": 164.3, "PBE0-D3(BJ)": 158.1, "r²SCAN-D4": 148.7, "LC-ωPBE-D3(BJ)": 173.3, "ωB97M-V in C-PCM": 163.0}], "agreement": {"margin": 4.0, "all methods": {"on_each_member's_sign": {"agree": 4, "disagree": 0}, "on_each_pair's_order": {"agree": 2, "disagree": 0, "too_close_to_tell": 4}}, "PBE0-D3(BJ) against ωB97M-V": {"on_each_member's_sign": {"agree": 4, "disagree": 0}, "on_each_pair's_order": {"agree": 2, "disagree": 0, "too_close_to_tell": 4}, "mean_difference": -7.68, "mean_absolute_difference_as_percent_of_the_mean_size": 4.8, "mean_absolute_difference_in_changes_between_members_as_percent_of_their_mean_size": 50.4}, "r²SCAN-D4 against ωB97M-V": {"on_each_member's_sign": {"agree": 4, "disagree": 0}, "on_each_pair's_order": {"agree": 3, "disagree": 0, "too_close_to_tell": 3}, "mean_difference": -15.9, "mean_absolute_difference_as_percent_of_the_mean_size": 10.0, "mean_absolute_difference_in_changes_between_members_as_percent_of_their_mean_size": 9.6}, "LC-ωPBE-D3(BJ) against ωB97M-V": {"on_each_member's_sign": {"agree": 4, "disagree": 0}, "on_each_pair's_order": {"agree": 2, "disagree": 0, "too_close_to_tell": 4}, "mean_difference": 8.55, "mean_absolute_difference_as_percent_of_the_mean_size": 5.3, "mean_absolute_difference_in_changes_between_members_as_percent_of_their_mean_size": 17.7}, "ωB97M-V in C-PCM against ωB97M-V": {"on_each_member's_sign": {"agree": 4, "disagree": 0}, "on_each_pair's_order": {"agree": 2, "disagree": 0, "too_close_to_tell": 4}, "mean_difference": -3.38, "mean_absolute_difference_as_percent_of_the_mean_size": 2.1, "mean_absolute_difference_in_changes_between_members_as_percent_of_their_mean_size": 56.5}, "CCSD(T) against ωB97M-V": {"on_each_member's_sign": {"agree": 2, "disagree": 0}, "on_each_pair's_order": {"agree": 1, "disagree": 0}, "mean_difference": 14.8, "mean_absolute_difference_as_percent_of_the_mean_size": 9.3, "mean_absolute_difference_in_changes_between_members_as_percent_of_their_mean_size": 43.2}}}, {"quantity": "the path's highest free energy above the separate reactants at 25 °C, in kJ/mol", "methods_and_checks": ["Each cluster is a free molecule, whose name gives the bond that breaks after a dash, or as atoms 1 and 2 of its SMILES, and one step's rate isn't a film's etch rate. The functionals' values are def2-TZVPD single points by PySCF 2.15.1, in SMD water unless another continuum is named, on B3LYP-D4's structures, which a learned potential proposed, and with B3LYP-D4's vibrations. Any CCSD(T) is Psi4 1.11's DLPNO, with MP2's correction to the basis limit and ωB97M-V's solvation. The separate reactants are the cluster alone, and the etchant with its waters, each at 1 mol/L but for water, which is pure. Every method's barrier is along the path whose top is the lowest found by ωB97M-V, though it may start from a minimum beside that path, and every method's highest free energy is on that same path, which needn't be the lowest by the other methods. These calculations missed their check against measurements. ωB97M-V's barriers are 13 kJ/mol (17%) off on average for molecules in water, and order 49 of 53 clearly different pairs rightly, but its differences are about as far off as the measured ones are large. Against films' etch rates it's 27 kJ/mol (30%) off for Si, Ge and their compounds, and 44 (54%) too low for metals' oxides. It orders only 24 of 35 clear pairs of films rightly, and wrongly makes nitride faster than silica in dilute HF, and Ge slower than Si in H₂O₂.", "The etchant's parts start together, and the cost of bringing them together from a dilute bath is left out."], "members": [{"member": "GeH₃–H", "ωB97M-V": 160.6, "PBE0-D3(BJ)": 150.3, "r²SCAN-D4": 144.9, "LC-ωPBE-D3(BJ)": 168.2, "CCSD(T)": 176.3, "ωB97M-V in C-PCM": 154.6}, {"member": "GeH₂(SiH₃)–H", "ωB97M-V": 156.2, "PBE0-D3(BJ)": 148.7, "r²SCAN-D4": 139.9, "LC-ωPBE-D3(BJ)": 164.8, "CCSD(T)": 170.0, "ωB97M-V in C-PCM": 152.8}, {"member": "GeH(SiH₃)₂–H", "ωB97M-V": 158.9, "PBE0-D3(BJ)": 152.2, "r²SCAN-D4": 142.8, "LC-ωPBE-D3(BJ)": 167.9, "ωB97M-V in C-PCM": 156.1}, {"member": "Ge(SiH₃)₃–H", "ωB97M-V": 164.3, "PBE0-D3(BJ)": 158.1, "r²SCAN-D4": 148.7, "LC-ωPBE-D3(BJ)": 173.3, "ωB97M-V in C-PCM": 163.0}], "agreement": {"margin": 4.0, "all methods": {"on_each_member's_sign": {"agree": 4, "disagree": 0}, "on_each_pair's_order": {"agree": 2, "disagree": 0, "too_close_to_tell": 4}}, "PBE0-D3(BJ) against ωB97M-V": {"on_each_member's_sign": {"agree": 4, "disagree": 0}, "on_each_pair's_order": {"agree": 2, "disagree": 0, "too_close_to_tell": 4}, "mean_difference": -7.68, "mean_absolute_difference_as_percent_of_the_mean_size": 4.8, "mean_absolute_difference_in_changes_between_members_as_percent_of_their_mean_size": 50.4}, "r²SCAN-D4 against ωB97M-V": {"on_each_member's_sign": {"agree": 4, "disagree": 0}, "on_each_pair's_order": {"agree": 3, "disagree": 0, "too_close_to_tell": 3}, "mean_difference": -15.9, "mean_absolute_difference_as_percent_of_the_mean_size": 10.0, "mean_absolute_difference_in_changes_between_members_as_percent_of_their_mean_size": 9.6}, "LC-ωPBE-D3(BJ) against ωB97M-V": {"on_each_member's_sign": {"agree": 4, "disagree": 0}, "on_each_pair's_order": {"agree": 2, "disagree": 0, "too_close_to_tell": 4}, "mean_difference": 8.55, "mean_absolute_difference_as_percent_of_the_mean_size": 5.3, "mean_absolute_difference_in_changes_between_members_as_percent_of_their_mean_size": 17.7}, "ωB97M-V in C-PCM against ωB97M-V": {"on_each_member's_sign": {"agree": 4, "disagree": 0}, "on_each_pair's_order": {"agree": 2, "disagree": 0, "too_close_to_tell": 4}, "mean_difference": -3.38, "mean_absolute_difference_as_percent_of_the_mean_size": 2.1, "mean_absolute_difference_in_changes_between_members_as_percent_of_their_mean_size": 56.5}, "CCSD(T) against ωB97M-V": {"on_each_member's_sign": {"agree": 2, "disagree": 0}, "on_each_pair's_order": {"agree": 1, "disagree": 0}, "mean_difference": 14.8, "mean_absolute_difference_as_percent_of_the_mean_size": 9.3, "mean_absolute_difference_in_changes_between_members_as_percent_of_their_mean_size": 43.2}}}]}